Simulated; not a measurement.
{"formula": "Fr5Rb3F8", "space_group": "R-3m", "property": "orbital make-up of the electronic states", "method": {"name": "r²SCAN, with Löwdin's projections of the states", "program": "our DFT code", "known_error": "In our tests on 61 crystals, our DFT code and VASP agreed within 0.05 eV on a centre and 1 point on a share nine times in ten, but another choice of orbitals often changes a share by 10 to 60% of itself, and typically moves a centre by 0.1 eV, or by 0.3 for an early metal's d and 0.7 for a metal's p."}, "notes": ["Our DFT code projects the states on free atoms' orbitals, made orthogonal by Löwdin's method, and our own script averages over energy, so counts and shares are approximate.", "A shell's centre is the mean energy of the middle 80% of its filled states, over all its element's atoms, and its marks are the means around their 10% and 90% points. Its count includes its share of the bonds, so a formally empty shell has one too.", "What a shell has below the lowest energy that is counted, as in the 2s bands of N, O and F, is left out, so its count can be short.", "Energies are from the valence-band top, and states are counted down to −12 eV, or −17 for Rb 4p. A shell may have gaps between its marks, so its centre is a mean and needn't be a level. Weight in a distant band can pull a mark far out, and the centre too.", "The shares of the highest filled and the lowest empty state are means over any states that are degenerate with them. Those within 0.3 eV can differ, since a flatter band nearby can outweigh that state.", "These states are calculated without spin–orbit coupling, which would split Rb 4p.", "The remaining notes are on the crystal's structure and ground state.", "Nearly all the compounds of Fr from which the hull is built are copies of like elements' compounds, so a missing competing phase is likelier than usual.", "The gap of a halide in r²SCAN is typically 25 to 35% too narrow, by our tests.", "With spin–orbit coupling a gap in r²SCAN is usually too narrow, so it needn't be nearer the real one than the gap without."], "caution": "Some of these results are doubtful; see the notes after them.", "structure": {"cell": {"a": 8.45, "c": 20.709}, "sites": [["Fr", "3a", 0, 0, 0], ["Fr", "3b", 0, 0, 0.5], ["Fr", "9d", 0.5, 0, 0.5], ["Rb", "9e", 0.5, 0, 0], ["F", "6c", 0, 0, 0.2569], ["F", "18h", 0.1613, 0.8387, 0.5887]], "relaxed_in": "r²SCAN", "starting_structure": "a guess, made by putting other elements into another crystal's structure, with its cell estimated from like compounds, by learned potentials and a fit to DFT's volumes"}, "values": {"filled_shells": {"Rb 4p": {"electrons_per_atom": 6.0, "centre_eV": -7.99, "lower_mark_eV": -8.1, "upper_mark_eV": -7.8}, "F 2p": {"electrons_per_atom": 5.8, "centre_eV": -0.66, "lower_mark_eV": -1.3, "upper_mark_eV": -0.3}}, "shares_within_0.3_eV_of_the_valence_band_top_percent": {"F 2p": 88, "the rest": 12}, "shares_within_0.3_eV_of_the_conduction_band_bottom_percent": {"F 2p": 1, "the rest": 99}, "shares_of_the_highest_filled_state_percent": {"F 2p": 86, "the rest": 14}, "shares_of_the_lowest_empty_state_percent": {"the rest": 100}}, "ground_state": {"method": "r²SCAN", "program": "our DFT code", "energy_above_hull_meV_per_atom": 15, "magnetic_order": "none"}, "notes_on_the_results": {"notes": ["The highest energy at which Rb 4p holds most of the states is −7.81 eV, and the next band begins 2.05 eV above that.", "The rest of the states lies in shells that aren't named, such as most elements' outer s, or in no orbital, as between the atoms. At the conduction-band bottom it is so large that the named shells are a poor description. Most metals' empty p shells aren't projected on, so their neighbours' counts and shares take in part of that weight."]}, "run_times": {"this_property": ["Our DFT code, r²SCAN single point with density of states (16 atoms, 4×4×4 k-mesh, 8×8×8 k-mesh for the density of states): 31 s on 16 vCPUs (Intel Xeon)."]}}